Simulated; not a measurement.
{"property": "nucleation of a metal on a surface: a small cluster, flat against heaped", "metal": "In", "atoms": 2, "substrate": "Cu(111)", "series": ["In clusters on Cu(111), by the number of atoms", "Clusters of 2 atoms on Cu(111), by the metal", "Clusters of 2 In atoms, by the substrate"], "slab": "The slab was cut from the bulk crystal, and its lowest 32 atoms are held. Its cell has 64 atoms.", "method": "Plane-wave PAW DFT, with a dipole correction, a 3×3 k-mesh and 0.15 eV of Gaussian smearing, from which the energies are extrapolated to none. r²SCAN+rVV10 (cutoff 450 eV) chose the structures. RPBE (420 eV) and PBEsol (420 eV) relaxed those again wherever they give a value, with no wider search. Each of these has its own lattice constant. In the DFT code each final energy had a search for lower electronic states with collinear spins, which doesn't try every magnetic order. There is no spin–orbit, zero-point or thermal term, and no vibrations were calculated. The free atom is in each method's lowest state, which needn't be the real atom's.", "search": "The learned potentials PET-MAD-S v1.6.0 and PET-OMat-S v1.0.0 (with D3) relaxed 200 random, grown and altered starts, and any that split or came within 4.3 Å of its periodic image was dropped. r²SCAN+rVV10 at 450 eV on a 2×2 k-mesh shifted off Γ began to relax 7 of their low structures, and went on with 4, of which 2 had the full settings. A potential also chose some of the relaxations' steps, but every structure here ends on DFT's own forces (at most 0.06 eV/Å, or 0.08 in the other relaxed methods).", "definitions": "A cluster is heaped if an atom sits on top of others, or stands over 1.2 Å above one and clearly further from the slab, so an upright one counts. Any other is called flat, and can be tilted, puckered or even three-dimensional. Either may be a saddle. One under which a bond of the slab has parted counts apart, as reacted. Reactions, alloying and defects weren't searched for. But for their difference, the energies are of the lower of flat and heaped, and a positive binding is a gain.", "known_errors": "This method missed our own marks against measurements. In r²SCAN+rVV10, dimers' binding on metals had a median error of 47% (0.09 eV; always guessing the measured median gives 34%), too strong in 6 of 14, with the right sign in 10 of 11 changes over 0.1 eV. Lone atoms' binding, nearly all on metals, had a median error of 26% (0.53 eV; always guessing the measured median gives 15%), too strong in 21 of 26, with the right sign in 48 of 62 changes over 0.1 eV. Whether the flat cluster of six is the lower gave the observed wetting in 50 of 59 pairs, and wrongly said 'wets' in 9 and 'does not wet' in 0, while guessing that metals alone are wetted gets 50. No nitride, silica or passivated face was among these. A search of twice the effort from another seed, on 25 random pairs of this sort, ended over 0.1 eV lower for 8 of 129 structures and as much higher for 1 (by at most 1.2 eV, or 11% of that one's binding against free atoms). It found 6 forms that the first hadn't, and missed 3. With a denser mesh (and a metal one layer thicker) or a wider sheet, the binding per atom of 12 clusters of four against free atoms moved by at most 0.09 eV (2%). Heaped less flat moved by at most 0.11 eV (10% of its mean size), but for one case whose new search missed the lowest heap, by 2.0 eV.", "energies_eV": {"binding per atom, against lone adatoms": {"r²SCAN+rVV10": 0.0, "RPBE": -0.03, "PBEsol": 0.01}, "binding of the last atom, against a lone adatom": {"r²SCAN+rVV10": 0.0, "RPBE": -0.06, "PBEsol": 0.02}, "binding per atom, against free atoms": {"r²SCAN+rVV10": 2.92, "RPBE": 2.14, "PBEsol": 2.92}}, "agreement_on_the_sign": {"binding per atom, against lone adatoms": "too close to tell, as a value is within 0.04 eV of zero"}, "forms_not_found": {"heaped": "The potentials' search gave no heaped structure, so DFT tried none."}, "structures_in_r²SCAN+rVV10": {"surface_cell_ang": [[10.07, 0.0], [5.04, 8.72]], "flat": {"shape": "a line", "raised_atoms": 0, "distances_between_neighbours_ang": [3.2], "each_atom's_nearest_in_the_slab_ang": ["Cu 2.64, Cu 2.68, Cu 2.78", "Cu 2.64, Cu 2.66, Cu 2.85"], "heights_over_the_clean_slab's_highest_atom_but_H_ang": [2.24, 2.25], "largest_move_of_a_slab_atom_but_H_ang": 0.06, "bader_charge_e": 0.63, "atoms'_Hirshfeld_moments_muB": [0.0, 0.0], "moment_of_the_cell_muB": 0.0, "work_function_eV": 4.34, "binding_within_the_cluster_lifted_off_and_frozen_eV": 1.38, "binding_of_that_frozen_cluster_to_the_slab_eV": 4.47, "distance_to_its_periodic_image_ang": 6.9, "atoms_from_its_middle_ang": ["In -0.57 1.49 0.00", "In 0.57 -1.49 0.00"], "nearest_slab_atoms_ang": ["Cu -0.68 -1.15 -2.29", "Cu 0.66 1.01 -2.29", "Cu 1.92 -1.15 -2.27", "Cu -1.93 1.02 -2.26", "Cu -0.64 3.20 -2.20", "Cu 0.62 -3.32 -2.19"]}}, "lone_adatom": {"binding_against_the_free_atom_eV": {"r²SCAN+rVV10": 2.93, "RPBE": 2.17, "PBEsol": 2.91}, "in_r²SCAN+rVV10": {"each_atom's_nearest_in_the_slab_ang": ["Cu 2.68, Cu 2.69, Cu 2.69"], "heights_over_the_clean_slab's_highest_atom_but_H_ang": [2.23], "largest_move_of_a_slab_atom_but_H_ang": 0.03, "bader_charge_e": 0.4, "atoms'_Hirshfeld_moments_muB": [0.0], "moment_of_the_cell_muB": 0.0, "work_function_eV": 4.49}}, "free_atom's_unpaired_electrons": {"r²SCAN+rVV10": 1.0, "RPBE": 1.0, "PBEsol": 1.0}, "clean_slab_in_r²SCAN+rVV10": {"work_function_eV": 4.93}, "run_times": ["search for a cluster's structures on the learned potential PET-MAD-S v1.6.0, 2 runs (65 to 66 atoms): 80 to 340 s each on 8 vCPUs (AMD EPYC, Intel Xeon).", "search for a cluster's structures on the learned potential PET-OMat-S v1.0.0, 2 runs (65 to 66 atoms): 66 to 168 s each on 8 vCPUs (Intel Xeon).", "r²SCAN+rVV10 points of a first look at a cluster (first steps chosen on PET-MAD-S v1.6.0, corrected to them), in the DFT code, 5 runs (65 to 66 atoms): 67 to 193 s each on 8 vCPUs (AMD EPYC, Intel Xeon).", "r²SCAN+rVV10 points of a first look at a cluster (first steps chosen on PET-OMat-S v1.0.0, corrected to them), in the DFT code, 7 runs (65 to 66 atoms): 55 to 187 s each on 8 vCPUs (AMD EPYC, AMD EPYC 9755, Intel Xeon).", "r²SCAN+rVV10 points that relax a cluster (first steps chosen on PET-OMat-S v1.0.0, corrected to them), in the DFT code, 3 runs (66 atoms): 77 to 106 s each on 8 vCPUs (AMD EPYC).", "r²SCAN+rVV10 points that relax a cluster, with the search for lower states (first steps chosen on PET-OMat-S v1.0.0, corrected to them), in the DFT code, 4 runs (65 to 66 atoms): 347 to 718 s each on 16 vCPUs (AMD EPYC, Intel Xeon).", "RPBE points that relax a cluster, with the search for lower states (first steps chosen on PET-OMat-S v1.0.0, corrected to them), in the DFT code, 2 runs (65 to 66 atoms): 237 to 581 s each on 16 vCPUs (AMD EPYC, AMD EPYC 9755).", "PBEsol points that relax a cluster, with the search for lower states (first steps chosen on PET-OMat-S v1.0.0, corrected to them), in the DFT code, 2 runs (65 to 66 atoms): 280 to 290 s each on 16 vCPUs (AMD EPYC 9755, Intel Xeon).", "r²SCAN+rVV10 single points of a cluster lifted off its slab, with the search for lower states, in the DFT code (2 atoms): 175 s on 8 vCPUs (AMD EPYC 9755).", "r²SCAN+rVV10 relaxation of a bulk metal in the DFT code (1 atoms): 8 s on 8 vCPUs (AMD EPYC).", "r²SCAN+rVV10 relaxation of a clean slab (64 atoms): 299 s on 16 vCPUs (AMD EPYC).", "test of whether clusters break a slab's bonds, on the learned potential PET-MAD-S v1.6.0 (68 atoms): 75 s on 4 vCPUs (Intel Xeon).", "test of whether clusters break a slab's bonds, on the learned potential PET-OMat-S v1.0.0 (68 atoms): 41 s on 4 vCPUs (Intel Xeon).", "RPBE relaxation of a bulk metal in the DFT code (1 atoms): 6 s on 8 vCPUs (AMD EPYC).", "RPBE relaxation of a clean slab, 2 runs (64 atoms): 15 to 170 s each on 16 vCPUs (AMD EPYC).", "PBEsol relaxation of a bulk metal in the DFT code (1 atoms): 7 s on 8 vCPUs (AMD EPYC).", "PBEsol relaxation of a clean slab, 2 runs (64 atoms): 14 to 159 s each on 16 vCPUs (AMD EPYC).", "r²SCAN+rVV10 single point of a clean slab, with the search for lower states, in the DFT code (64 atoms): 285 s on 16 vCPUs (AMD EPYC).", "r²SCAN+rVV10 states of a free atom in the DFT code (1 atoms): 169 s on 8 vCPUs (AMD EPYC).", "RPBE single point of a clean slab, with the search for lower states, in the DFT code (64 atoms): 152 s on 16 vCPUs (AMD EPYC).", "RPBE states of a free atom in the DFT code (1 atoms): 86 s on 8 vCPUs (AMD EPYC).", "PBEsol single point of a clean slab, with the search for lower states, in the DFT code (64 atoms): 147 s on 16 vCPUs (AMD EPYC).", "PBEsol states of a free atom in the DFT code (1 atoms): 49 s on 8 vCPUs (AMD EPYC)."]}